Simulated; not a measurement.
{"series": "Vacancies, alone or with a guest, diffusing along the Σ3 (111)[1-10] symmetric tilt boundary of NiSi2 (fluorite)", "what_changes": "the moving element", "about": "These values are gathered from the members' own records, and the series may have further members that aren't given here. A pair of members is compared in the methods that have both. The methods disagree on it if two put it in opposite orders, each by more than any stated margin, and it's otherwise too close to tell if one is within that margin. Signs are counted likewise. A percentage is null where the mean size is within the margin. Agreement between methods doesn't show that they're right.", "quantities": [{"quantity": "migration barrier in the easiest direction, in eV", "methods_and_checks": ["r²SCAN forms and saddles in the DFT code, from a learned potential's search, with the other methods as single points on those structures, scaled to their own lattices. They're at 0 K, with one defect in a small periodic cell. Each migration barrier counts from the lowest state in its own cell, so a boundary that binds the mover can have a higher one than the crystal and still carry more. A migration barrier leaves out the cost of forming the defect. Antisites weren't sought beside a guest, while one of the host's own defects stands for any small group that was found with that atom less or more. Too few measurements could be compared to pass or fail our migration barriers in conducting compounds. The mean error of r²SCAN was 1.56 eV for 3 loosely measured activation energies of guests in films of TiN (205% of their size, with all of ours too high). Such measurements disagree widely, and a film may have open gaps between its grains. "], "members": [{"member": "B in place of Si, with one Si vacancy", "r²SCAN": 1.58, "PBEsol": 1.27, "RPBE": 1.34}, {"member": "C in place of Si, with one Si vacancy", "note": "In the perfect crystal its lowest form is Ni on Si and an empty site of Si, which in r²SCAN is 1.29 eV under the lowest listed one with no antisite.", "r²SCAN": 1.26, "PBEsol": 1.18, "RPBE": 1.13}, {"member": "Al in place of Si, with one Si vacancy", "r²SCAN": 1.58, "PBEsol": 1.34, "RPBE": 1.35}, {"member": "the Si vacancy", "r²SCAN": 1.22, "PBEsol": 1.05, "RPBE": 1.04}, {"member": "P in place of Si, with one Si vacancy", "r²SCAN": 2.08, "PBEsol": 1.76, "RPBE": 1.58}, {"member": "S in place of Si, with one Si vacancy", "r²SCAN": 1.85, "PBEsol": 1.68, "RPBE": 1.42}, {"member": "Cl in place of Si, with one Si vacancy", "r²SCAN": 2.14, "PBEsol": 1.91, "RPBE": 1.87}, {"member": "the Ni vacancy", "r²SCAN": 1.82, "PBEsol": 1.71, "RPBE": 1.45}, {"member": "Cu in place of Si, with one Si vacancy", "r²SCAN": 1.47, "PBEsol": 1.28, "RPBE": 1.26}, {"member": "As in place of Si, with one Si vacancy", "r²SCAN": 2.01, "PBEsol": 1.69, "RPBE": 1.49}, {"member": "Sb in place of Si, with one Si vacancy", "r²SCAN": 2.21, "PBEsol": 2.11, "RPBE": 1.82}], "agreement": {"margin": 0.05, "all methods": {"on_each_member's_sign": {"agree": 11, "disagree": 0}, "on_each_pair's_order": {"agree": 47, "disagree": 0, "too_close_to_tell": 8}}, "PBEsol against r²SCAN": {"on_each_member's_sign": {"agree": 11, "disagree": 0}, "on_each_pair's_order": {"agree": 48, "disagree": 0, "too_close_to_tell": 7}, "mean_difference": -0.204, "mean_absolute_difference_as_percent_of_the_mean_size": 11.7, "mean_absolute_difference_in_changes_between_members_as_percent_of_their_mean_size": 25.2}, "RPBE against r²SCAN": {"on_each_member's_sign": {"agree": 11, "disagree": 0}, "on_each_pair's_order": {"agree": 50, "disagree": 0, "too_close_to_tell": 5}, "mean_difference": -0.315, "mean_absolute_difference_as_percent_of_the_mean_size": 18.1, "mean_absolute_difference_in_changes_between_members_as_percent_of_their_mean_size": 38.0}}}, {"quantity": "segregation energy of the lowest state, in eV (negative where it's bound)"}, {"quantity": "migration barrier in the easiest direction less the perfect crystal's, in eV", "methods_and_checks": ["r²SCAN forms and saddles in the DFT code, from a learned potential's search, with the other methods as single points on those structures, scaled to their own lattices. They're at 0 K, with one defect in a small periodic cell. Each migration barrier counts from the lowest state in its own cell, so a boundary that binds the mover can have a higher one than the crystal and still carry more. A migration barrier leaves out the cost of forming the defect. Antisites weren't sought beside a guest, while one of the host's own defects stands for any small group that was found with that atom less or more. Too few measurements could be compared to pass or fail our migration barriers in conducting compounds. The mean error of r²SCAN was 1.56 eV for 3 loosely measured activation energies of guests in films of TiN (205% of their size, with all of ours too high). Such measurements disagree widely, and a film may have open gaps between its grains. "]}, {"quantity": "activation energy of that mover's dilute flux in the easiest direction less the perfect crystal's, in eV (with the segregation energy counted)", "methods_and_checks": [{"for": ["B in place of Si, with one Si vacancy", "C in place of Si, with one Si vacancy", "Al in place of Si, with one Si vacancy", "the Si vacancy", "P in place of Si, with one Si vacancy", "S in place of Si, with one Si vacancy", "Cl in place of Si, with one Si vacancy", "the Ni vacancy", "As in place of Si, with one Si vacancy", "Sb in place of Si, with one Si vacancy"], "about": "r²SCAN forms and saddles in the DFT code, from a learned potential's search, with the other methods as single points on those structures, scaled to their own lattices. They're at 0 K, with one defect in a small periodic cell. Each migration barrier counts from the lowest state in its own cell, so a boundary that binds the mover can have a higher one than the crystal and still carry more. A migration barrier leaves out the cost of forming the defect. Antisites weren't sought beside a guest, while one of the host's own defects stands for any small group that was found with that atom less or more. Too few measurements could be compared to pass or fail our migration barriers in conducting compounds. The mean error of r²SCAN was 1.56 eV for 3 loosely measured activation energies of guests in films of TiN (205% of their size, with all of ours too high). Such measurements disagree widely, and a film may have open gaps between its grains. "}, {"for": ["Cu in place of Si, with one Si vacancy"], "about": "r²SCAN forms and saddles in the DFT code, from a learned potential's search, with the other methods as single points on those structures, scaled to their own lattices. They're at 0 K, with one defect in a small periodic cell. Each migration barrier counts from the lowest state in its own cell, so a boundary that binds the mover can have a higher one than the crystal and still carry more. A migration barrier leaves out the cost of forming the defect. Antisites weren't sought beside a guest, while one of the host's own defects stands for any small group that was found with that atom less or more. Too few measurements could be compared to pass or fail our migration barriers in conducting compounds. The mean error of r²SCAN was 1.56 eV for 3 loosely measured activation energies of guests in films of TiN (205% of their size, with all of ours too high). Such measurements disagree widely, and a film may have open gaps between its grains. The perfect crystal's energy, from which a segregation energy counts, is corrected to a cell of 324 sites, by r²SCAN's change there, in every method. "}]}]}